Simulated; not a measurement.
{"material": "I4/mcm CuAl₂(110) on C2/m As₂Te₃(100)", "family": "metals on semiconductors and insulators", "design": {"substrate": "As2Te3", "film": "CuAl2", "fit": 1}, "method": "One abrupt interface between two stoichiometric slabs in vacuum, at 0 K, with the film strained to the substrate. Indices are on the axes of each space group's standard setting. Each crystal was relaxed beforehand in r²SCAN+rVV10 in VASP. The learned potential PET-MAD ranked its faces and endings, and with D3 chose the arrangement, and but for magnetic metals and some other magnets set the film's thinning and inner displacements and each slab's far face, which DFT holds as they are. r²SCAN+rVV10 in our DFT code (PAW, 480 eV, dipole correction) relaxed up to 6 Å on each side of the interface, and the same atoms of each slab alone, for up to three pairs of endings. The values are those of the pair with the highest work of separation less the cost of its two cuts, which is the potential's less what the bare slabs gain in DFT. Band edges are those of the unstrained bulk crystals in HSE06, plus any spin–orbit shift from r²SCAN in VASP, lined up by the atoms' potentials in each slab's middle, and followed to the interface along any field there.", "check_against_measurements": {"summary": "The barriers were compared with published measurements on 249 pairs, whatever face was measured and with a pair's two barriers related by its measured gap, and were 0.45 eV off for electrons and 0.53 for holes (root mean square), with the largest misses on wide gaps. Their differences between two substrates under one metal beat predicting none, though for electrons only narrowly without the gaps of over 5 eV, but those between two metals on one substrate didn't: they were 0.44 eV off against 0.38, though 70% of those measured at 0.2 eV or more had the right sign. The works were compared with those of 62 pairs, mostly from liquid drops on ceramics or glass and then raised by 28% (the median by which the solid metals' calculated surface energies exceed their liquids' measured surface tensions), and were 0.76 J/m² too high on average, most of all on nitrides, SiC and diamond, and their differences were worse than predicting none (1.04 against 0.54 J/m²). The dipole is unchecked. Where two metals' barriers were calculated to differ by 0.65 eV or more, the measured difference was typically a third of that, so a ranking of metals is the calculation's, and may not hold in real contacts. The 25 electron barriers that were calculated at 0.6 eV or less, with 1.5 eV or more for holes, were 0.5 eV too low on average. About a fifth of the library was added after this comparison: most of its magnets, ordered alloys and semimetals, every crystal of over 24 atoms, and those with Pr, Nd or a noble gas. Eleven electron barriers with those metals, seven of them Cr's, were then 0.77 eV off, or 0.43 without Cr on BN, which was 2.2 eV too low. Three more were stopped unfinished.", "properties": {"electron barrier": {"bar": "missed, with an error in a change of substrate of 0.63 eV, against a bar of 0.40 and 1.31 for predicting no change", "least_change_taken_as_resolved": "0.65 eV"}, "hole barrier": {"bar": "missed, with an error in a change of substrate of 0.80 eV, against a bar of 0.40 and 1.71 for predicting no change", "least_change_taken_as_resolved": "0.8 eV"}}, "failed": {"a barrier's change between two metals on one substrate": "an error of 0.44 eV, against a bar of 0.40 and 0.38 for predicting no change", "work of separation": "an error in a change of 1.04 J/m², against a bar of 0.45 and 0.54 for predicting no change"}}, "known_limit": "Against measurements of liquid metals on crystals with a gap, this method's works of separation did worse than predicting no change. They are those of ideal, clean faces, and can be many times the measured ones, above all on diamond, SiC and nitrides. Our DFT code often warns that a k-mesh, which is shifted off Γ, lacks the crystal's symmetry. For 107 bulk crystals with that warning, the HSE06 gaps were within 0.1 eV of VASP's. Its effect on the slabs is untested.", "warnings": ["Spin–orbit coupling may close or invert As₂Te₃'s gap, which these edges don't allow for, so they may be out by a few tenths of an eV.", "Nothing tests how far the two crystals would react in time, or whether this interface could be grown. Other faces, endings or oxygen contents can give very different values."], "caution": "Some of these results are doubtful; see the notes after them.", "substrate": {"formula": "As2Te3", "space_group": "C2/m", "lattice_lengths_A": [14.653, 4.022, 10.022], "face": "(100)", "cells_in_the_ending": 1, "outer_planes_before_relaxing": "Te, AsTe at 1.3 Å, AsTe at 2.6 Å", "on_the_relaxed_bare_face": "each element's outermost atom lies at a depth of 0.0 Å for Te and 1.2 Å for As", "hse06_gap_eV": 0.67, "r2scan_rvv10_gap_without_spin_orbit_coupling_eV": 0.57, "spin_orbit_coupling_included": true, "bare_ionisation_energy_eV": 4.88, "bare_electron_affinity_eV": 4.22}, "film": {"formula": "CuAl2", "space_group": "I4/mcm", "lattice_lengths_A": [5.99, 5.99, 4.791], "face": "(110)", "cells_in_the_ending": 1, "outer_planes_before_relaxing": "Al₂, Al at 1.3 Å, Cu₂ at 2.1 Å, Al at 2.9 Å", "on_the_relaxed_bare_face": "each element's outermost atom lies at a depth of 0.0 Å for Al and 2.1 Å for Cu", "note": "The lattice lengths are the unstrained crystal's, and the bare levels the strained film's.", "bare_work_function_eV": 4.53}, "fit": "4 cells of CuAl₂(110) on 2 of As₂Te₃(100), with [1-13] along [010], in 80.6 Å² and 152 atoms; the film is strained by +3.1% and −3.7% in the plane and +0.3% along its normal", "values": {"electron_barrier_eV": 0.21, "hole_barrier_eV": 0.46, "work_of_separation_J_per_m2": 0.68, "shortest_distance_across_A": 2.44, "interface_dipole_eV": 0.1}, "standard_errors": {}, "definitions": {"electron_barrier_eV": "The substrate's conduction edge less the Fermi level.", "hole_barrier_eV": "The Fermi level less the substrate's valence edge.", "work_of_separation_J_per_m2": "The energy to part the interface into two relaxed slabs, with the film still strained.", "shortest_distance_across_A": "The shortest distance between an atom of the substrate and one of the film.", "interface_dipole_eV": "How far joining raises the film's levels against the substrate's, from where a common vacuum level puts them."}, "search": ["the learned potential PET-MAD, with D3's dispersion, relaxed 32 placings of 2 pairs of endings, and has a work of separation of 0.77 J/m² for this one", "As₂Te₃ ends, before relaxing and in one cell of its face, in Te, AsTe at 1.3 Å, AsTe at 2.6 Å", "CuAl₂ ends, before relaxing and in one cell of its face, in Al₂, Al at 1.3 Å, Cu₂ at 2.1 Å, Al at 2.9 Å"], "other_endings": ["in the same DFT with CuAl₂ ending in Al, Cu₂ at 0.8 Å, Al at 1.5 Å, Al₂ at 2.9 Å, which ranks 0.10 J/m² behind: electron barrier 0.06 eV, hole barrier 0.60 eV, dipole +0.14 eV and work of separation 0.57 J/m², with a bare work function of 4.42 eV for CuAl₂ and Al–As nearest across (its joined cell's furthest atom, of As, moved 0.74 Å; less sure, for charge in r²SCAN's own bands)"], "bonding": "shortest distance across 2.44 Å (Al–As, the film's atom first); contacts within 1.17 times their covalent radii and 0.7 Å of both atoms' shortest: Al–As 2.5 per nm² at 2.44–2.48 Å, Al–Te 8.7 per nm² at 2.68–3.01 Å", "structure": {"cell_A": [[8.043, 0.0, 0.0], [0.0, 10.022, 0.0], [0.0, 0.0, 56.0]], "symbols": "Te As Te As Te Te As Te As Te Te As Te As Te Te As Te As Te Te As Te As Te Te As Te As Te Te As Te As Te Te As Te As Te Te As Te As Te Te As Te As Te Te As Te As Te Te As Te As Te Te As Te As Te Te As Te As Te Te As Te As Te Te As Te As Te Al Cu Cu Al Al Al Al Cu Cu Al Al Al Al Cu Cu Al Al Al Al Cu Cu Al Al Al Al Cu Cu Al Al Al Al Cu Cu Al Al Al Al Cu Cu Al Al Al Al Cu Cu Al Al Al Al Cu Cu Al Al Al Al Cu Cu Al Al Al Al Cu Cu Al Al Al Al Cu Cu Al Al Al", "substrate_atoms": 80, "positions_from_the_learned_potential_A": [[2.01, 5.13, 7.55], [8.04, 6.5, 8.75], [4.01, 1.83, 8.97], [2.0, 3.48, 10.09], [2.0, 8.78, 10.4], [4.02, 5.36, 11.12], [8.03, 0.61, 11.43], [2.0, 2.27, 12.55], [2.01, 7.55, 12.72], [0.0, 8.96, 13.93], [4.02, 4.61, 14.92], [2.01, 6.02, 16.13], [2.01, 1.3, 16.31], [4.02, 2.95, 17.41], [4.02, 8.18, 17.68], [2.01, 4.8, 18.47], [2.01, 0.01, 18.74], [4.02, 1.66, 19.85], [4.02, 6.96, 20.03], [2.01, 8.37, 21.23], [2.01, 4.02, 22.23], [0.0, 5.43, 23.43], [4.02, 0.71, 23.61], [2.01, 2.36, 24.72], [2.01, 7.59, 24.99], [4.02, 4.21, 25.78], [0.0, 9.44, 26.04], [2.01, 1.07, 27.15], [2.01, 6.37, 27.33], [0.0, 7.78, 28.54], [4.02, 3.43, 29.53], [2.04, 4.84, 30.63], [2.01, 0.16, 30.92], [4.02, 1.88, 32.1], [4.03, 6.96, 32.14], [1.95, 3.63, 33.01], [2.02, 9.0, 33.32], [3.99, 0.63, 34.59], [4.0, 5.46, 34.31], [2.55, 7.32, 35.77], [6.03, 5.13, 7.55], [4.02, 6.5, 8.75], [8.03, 1.83, 8.97], [6.02, 3.48, 10.09], [6.03, 8.78, 10.4], [8.04, 5.36, 11.12], [4.01, 0.61, 11.43], [6.03, 2.27, 12.55], [6.03, 7.55, 12.72], [4.02, 8.96, 13.93], [8.04, 4.61, 14.92], [6.03, 6.02, 16.13], [6.03, 1.3, 16.31], [8.04, 2.95, 17.41], [8.04, 8.18, 17.68], [6.03, 4.8, 18.47], [6.03, 0.01, 18.74], [8.04, 1.66, 19.85], [8.04, 6.96, 20.03], [6.03, 8.37, 21.23], [6.03, 4.02, 22.23], [4.02, 5.43, 23.43], [8.04, 0.71, 23.61], [6.03, 2.36, 24.72], [6.03, 7.59, 24.99], [8.04, 4.21, 25.78], [4.02, 9.44, 26.04], [6.03, 1.07, 27.15], [6.03, 6.37, 27.33], [4.02, 7.78, 28.54], [8.04, 3.43, 29.53], [6.07, 4.96, 30.77], [6.0, 0.1, 30.92], [0.0, 1.77, 31.94], [0.06, 6.9, 32.43], [6.03, 3.62, 33.03], [6.19, 8.59, 33.12], [8.02, 0.38, 34.61], [7.99, 4.73, 35.63], [6.13, 6.62, 35.78], [3.77, 4.77, 48.45], [3.78, 2.27, 48.02], [5.79, 3.52, 47.94], [1.76, 3.52, 47.26], [4.36, 3.54, 45.88], [3.19, 6.0, 45.88], [1.76, 3.52, 44.54], [5.79, 3.52, 43.8], [3.77, 2.27, 43.77], [3.77, 4.77, 43.01], [2.35, 2.31, 41.67], [1.15, 4.73, 41.68], [3.75, 4.7, 40.37], [3.78, 2.25, 39.57], [5.76, 3.54, 39.53], [1.74, 3.45, 38.63], [4.39, 3.36, 37.35], [3.26, 5.64, 37.72], [3.77, 9.78, 48.45], [3.78, 7.28, 48.02], [5.79, 8.53, 47.94], [1.76, 8.53, 47.26], [4.36, 8.55, 45.88], [3.19, 0.99, 45.88], [1.76, 8.53, 44.54], [5.79, 8.53, 43.8], [3.77, 7.28, 43.77], [3.77, 9.78, 43.01], [2.36, 7.32, 41.68], [1.18, 9.74, 41.68], [3.81, 9.82, 40.32], [3.78, 7.28, 39.56], [5.8, 8.52, 39.53], [1.76, 8.56, 38.78], [4.34, 8.69, 37.5], [3.15, 1.0, 37.34], [7.79, 7.28, 48.45], [7.8, 4.77, 48.02], [1.76, 6.03, 47.94], [5.79, 6.02, 47.26], [0.34, 6.04, 45.88], [7.21, 8.51, 45.88], [5.78, 6.02, 44.54], [1.76, 6.03, 43.8], [7.8, 4.77, 43.77], [7.79, 7.28, 43.01], [6.36, 4.81, 41.67], [5.2, 7.25, 41.68], [7.78, 7.28, 40.3], [7.78, 4.76, 39.55], [1.76, 6.01, 39.62], [5.8, 6.04, 38.68], [0.51, 6.19, 37.55], [7.24, 8.6, 37.47], [7.79, 2.27, 48.45], [7.8, 9.78, 48.02], [1.76, 1.01, 47.94], [5.79, 1.01, 47.26], [0.34, 1.03, 45.88], [7.21, 3.5, 45.88], [5.78, 1.01, 44.54], [1.76, 1.01, 43.8], [7.8, 9.78, 43.77], [7.79, 2.26, 43.01], [6.37, 9.82, 41.67], [5.2, 2.23, 41.67], [7.77, 2.27, 40.3], [7.79, 9.83, 39.58], [1.77, 1.01, 39.56], [5.79, 1.03, 38.56], [0.4, 1.05, 37.37], [7.13, 3.34, 37.46]], "relaxed_positions_A": [[2.01, 5.13, 7.55], [8.04, 6.5, 8.75], [4.01, 1.83, 8.97], [2.0, 3.48, 10.09], [2.0, 8.78, 10.4], [4.02, 5.36, 11.12], [8.03, 0.61, 11.43], [2.0, 2.27, 12.55], [2.01, 7.55, 12.72], [0.0, 8.96, 13.93], [4.02, 4.61, 14.92], [2.01, 6.02, 16.13], [2.01, 1.3, 16.31], [4.02, 2.95, 17.41], [4.02, 8.18, 17.68], [2.01, 4.8, 18.47], [2.01, 0.01, 18.74], [4.02, 1.66, 19.85], [4.02, 6.96, 20.03], [2.01, 8.37, 21.23], [2.01, 4.02, 22.23], [0.0, 5.43, 23.43], [4.02, 0.71, 23.61], [2.01, 2.36, 24.72], [2.01, 7.59, 24.99], [4.02, 4.21, 25.78], [0.0, 9.44, 26.04], [2.01, 1.07, 27.15], [2.01, 6.37, 27.33], [0.0, 7.78, 28.54], [4.02, 3.43, 29.53], [2.04, 4.88, 30.64], [2.0, 0.18, 30.86], [3.99, 1.91, 32.12], [4.05, 6.93, 32.1], [1.95, 3.64, 32.99], [1.97, 8.99, 33.23], [3.98, 0.76, 34.63], [4.02, 5.53, 34.29], [2.56, 7.36, 35.79], [6.03, 5.13, 7.55], [4.02, 6.5, 8.75], [8.03, 1.83, 8.97], [6.02, 3.48, 10.09], [6.03, 8.78, 10.4], [8.04, 5.36, 11.12], [4.01, 0.61, 11.43], [6.03, 2.27, 12.55], [6.03, 7.55, 12.72], [4.02, 8.96, 13.93], [8.04, 4.61, 14.92], [6.03, 6.02, 16.13], [6.03, 1.3, 16.31], [8.04, 2.95, 17.41], [8.04, 8.18, 17.68], [6.03, 4.8, 18.47], [6.03, 0.01, 18.74], [8.04, 1.66, 19.85], [8.04, 6.96, 20.03], [6.03, 8.37, 21.23], [6.03, 4.02, 22.23], [4.02, 5.43, 23.43], [8.04, 0.71, 23.61], [6.03, 2.36, 24.72], [6.03, 7.59, 24.99], [8.04, 4.21, 25.78], [4.02, 9.44, 26.04], [6.03, 1.07, 27.15], [6.03, 6.37, 27.33], [4.02, 7.78, 28.54], [8.04, 3.43, 29.53], [6.0, 4.92, 30.71], [6.0, 0.11, 30.85], [-0.01, 1.81, 31.89], [0.07, 6.99, 32.5], [6.04, 3.63, 33.02], [6.2, 8.7, 33.09], [8.03, 0.48, 34.42], [8.0, 4.66, 35.71], [6.18, 6.64, 35.83], [3.78, 4.76, 48.56], [3.78, 2.25, 48.14], [5.79, 3.5, 48.06], [1.77, 3.5, 47.37], [4.36, 3.52, 45.99], [3.19, 5.99, 45.99], [1.76, 3.5, 44.65], [5.79, 3.5, 43.92], [3.78, 2.25, 43.88], [3.78, 4.76, 43.13], [2.35, 2.3, 41.77], [1.14, 4.71, 41.76], [3.75, 4.7, 40.42], [3.76, 2.21, 39.66], [5.75, 3.53, 39.6], [1.75, 3.42, 38.68], [4.38, 3.35, 37.42], [3.26, 5.66, 37.74], [3.78, 9.77, 48.56], [3.78, 7.26, 48.14], [5.79, 8.52, 48.06], [1.77, 8.51, 47.37], [4.36, 8.53, 45.99], [3.19, 0.98, 45.99], [1.76, 8.51, 44.65], [5.79, 8.52, 43.92], [3.78, 7.26, 43.88], [3.78, 9.77, 43.13], [2.37, 7.29, 41.75], [1.18, 9.71, 41.78], [3.78, 9.78, 40.39], [3.78, 7.25, 39.64], [5.78, 8.51, 39.63], [1.74, 8.55, 38.82], [4.31, 8.66, 37.57], [3.09, 0.99, 37.38], [7.8, 7.26, 48.56], [7.8, 4.76, 48.14], [1.77, 6.01, 48.06], [5.79, 6.01, 47.37], [0.34, 6.03, 45.99], [7.21, 8.49, 45.99], [5.79, 6.01, 44.65], [1.77, 6.01, 43.92], [7.8, 4.76, 43.88], [7.8, 7.26, 43.13], [6.37, 4.77, 41.76], [5.19, 7.21, 41.76], [7.79, 7.26, 40.35], [7.77, 4.73, 39.62], [1.75, 5.97, 39.67], [5.79, 6.04, 38.71], [0.48, 6.17, 37.61], [7.22, 8.57, 37.6], [7.8, 2.25, 48.56], [7.8, 9.77, 48.14], [1.77, 1.0, 48.06], [5.79, 1.0, 47.37], [0.34, 1.02, 45.99], [7.21, 3.48, 45.99], [5.79, 1.0, 44.65], [1.77, 1.0, 43.92], [7.8, 9.77, 43.88], [7.8, 2.25, 43.13], [6.36, 9.82, 41.78], [5.18, 2.21, 41.76], [7.77, 2.26, 40.34], [7.77, 9.81, 39.73], [1.75, 0.99, 39.65], [5.77, 1.0, 38.6], [0.37, 0.97, 37.43], [7.11, 3.28, 37.51]], "largest_force_eV_per_A": 0.068}, "notes_on_the_results": {"warnings": ["The joined cell has rearranged, moving an atom of As in As₂Te₃ by 1.6 Å, and another search could end elsewhere.", "The crystals have begun to react or mix, and the values include that. These atoms have lost at least half of their shortest bonds to their own crystal, and are bonded to the other: 1 As of As₂Te₃ (from Te to Al)."]}, "run_times": ["structure search with the learned potential PET-MAD and D3 (152 atoms): 440 s on 16 vCPUs (AMD EPYC).", "r²SCAN+rVV10 potentials and edges of a bulk crystal in our DFT code (10 atoms): 6 s on 16 vCPUs (AMD EPYC).", "HSE06 band edges of a bulk crystal in our DFT code (10 atoms): 19 s on 16 vCPUs (AMD EPYC).", "r²SCAN+rVV10 relaxation of a slab in our DFT code, 5 runs (72 to 152 atoms): 53 to 536 s each on 16 vCPUs (AMD EPYC, Intel Xeon).", "r²SCAN+rVV10 single point of a slab in our DFT code, 5 runs (72 to 152 atoms): 63 to 615 s each on 16 vCPUs (AMD EPYC, Intel Xeon)."]}